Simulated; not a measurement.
{"film": "amorphous In–Ga–Zn oxide (In:Ga:Zn = 1:4:1)", "defect": "an oxygen vacancy", "series": "Oxygen vacancies in amorphous In–Ga–Zn oxide (In:Ga:Zn = 1:4:1), from site to site", "method": "Plane-wave PAW DFT in our DFT code, at the one k-point (¼, ¼, ¼) and at the film's own fixed lattice. r²SCAN found the structures, with the middle of a smooth cutoff at 330 eV in the searches and then at 540 eV. HSE06, DD-PBE0 and HISS are single points at those structures, at 510 eV. DD-PBE0 has 1/ε∞ = 0.294 of exact exchange, by the film's calculated ε∞, and HISS is a double range-separated hybrid. An even number of electrons was relaxed without spin, and then tested for a lower magnetic state in r²SCAN, but in the hybrids only at saddles with a narrow gap. \"HSE06, relaxed\" is no single point, but has each structure converged again in HSE06. At each charge DFT relaxed starting structures about the site, and for a full shell that stayed there a learned potential proposed more. The lowest form at the site was taken, which needn't be the lowest in the cell. Where hops were searched, it then settled, step by step, into any lower minimum that it reaches with its electrons kept, either over less than 0.2 eV or, if that minimum is no hop away, by a way no higher than its lowest hop. Values are for the settled form unless they say otherwise. A vacancy lies at that O site of the perfect film which is left over when all O are matched to those by the least movement, so it can move while trapped electrons stay on some of the same metals. An ionised one often settles at another site, and its main level then includes that move. Annealing, which wasn't done, would let an ionised one find lower sites and the glass close up further about it, and so raise its levels. A hop moves an O or H by over 1.5 Å to another site, or changes what an H is bonded to. It keeps any trapped electrons at every minimum and saddle on its way, and in r²SCAN has a barrier back of at least 0.15 eV. Its barrier is r²SCAN's highest saddle over the start, with no zero-point energy or correction for images. Where it has several, those within 0.1 eV of that one were tested too, and some lower ones, as where its prefactor is large. Its rate adds the waiting time over any of them that lengthens the wait by a quarter or more in some method. An untested one may still be the slowest. A rate is along that one way, and counts no time in any minimum but the start. A hop's end may fall further. A single hop may be undone, so these aren't the activation energies of diffusion. Climbing-image nudged elastic bands (NEBs) ran towards the likeliest neighbouring minima. A saddle was sought at each hump, and any that converged was relaxed down both sides, until saddles, or NEBs with no hump, joined the two ends, or a few rounds had run. The lowest hops found are given, with each sort of end in turn. Rates are from harmonic transition-state theory with quantum modes and no thermal expansion, times Skodje and Truhlar's tunnelling factor for a parabolic barrier. A prefactor is one saddle's rate divided by exp(−barrier/kT), so it includes the zero-point energy, which the barrier leaves out. Every method's rate has r²SCAN's prefactor, in which any other mode within 15 cm⁻¹ of zero counts as 15. The modes are the whole cell's, at the lower cutoff. Structures and charges are r²SCAN's. In, Ga and Zn count as bonded to O within 2.65, 2.35 and 2.5 Å, and to H within 2.45, 2.2 and 2.25. A bond to O is broken or made if it passes that by 0.15 Å on both sides. Coordinates are in Å from the O, the vacant site, the H or the middle of two H.", "film's_making": "The film is modelled by 8 cubic, periodic and stoichiometric cells of 174 atoms, with no surface and no hydrogen of their own. A learned potential cooled each from a melt, at 10 K/ps from 1,900 to 700 K, at no pressure. r²SCAN relaxed the cells to zero pressure, though a cube keeps a shear stress of about 1 GPa, and aged them: it put a vacancy (neutral, and +2) or a proton at each O, or a hydride beside each metal atom, relaxed, undid that and relaxed again, and kept any form that was over 0.04 eV lower with no O–O or metal–metal bond. A wider search can still find lower ones. A sputtered or ALD film isn't made so, and its structure may differ.", "known_errors": "At 34 sites r²SCAN's search was repeated with twice the effort and another seed. Of their 50 lowest barriers, 37 stayed within 0.05 eV. The rest moved by a median of 24%, and three several-fold, mostly as the defect began in another form. At the full cutoff and with opposite finite differences, 12 hops' r²SCAN prefactors moved by 0.08 of a decade (root mean square; 20%), but the harmonic approximation itself wasn't tested. Converged again in cells eight times as large, in r²SCAN at the lower cutoff, 61 barriers moved by 0.10 eV (root mean square; 12% of their mean), and most where the defect rearranges the film widely. Nine more had saddles whose filled level lay over r²SCAN's conduction edge or within 0.3 eV of it, and at least four of those ionised. Even with their electrons kept at the defect, the nine fell by 25% on average (17% in HSE06 at those structures), and two by over 75%. At the same structures, 31 r²SCAN barriers differed in VASP by 0.05 eV (root mean square; 6%). Against the RPA at the same structures, 36 barriers of defects with H were on average 12% lower in r²SCAN, and 7 to 8% in HSE06 and DD-PBE0, while HISS's scattered by 12%. For 24 of bare vacancies, the root mean square difference was 5% in HSE06 and DD-PBE0, 10% in r²SCAN and 14% in HISS. ", "lab_check": "We found no measured barrier or rate that is known to be this defect's, so these values are unchecked. Models of films' anneals and transistors' drift that were built on like calculations have missed their tests against measurements.", "cell": {"atoms": "In12 Ga48 Zn12 O102", "side_Å": 12.95, "film's_density_g/cm³": 5.53}, "site": "cell 3, site 107 (Ga3), an O that was chosen at random, apart from its cell's others", "charges": [{"charge": "+2", "start": {"vacant_O_site_in_the_perfect_film": {"its_metals_(and_how_many_O_each_has)": "Ga at 1.86 Å (4 O), Ga at 1.88 Å (4 O), Ga at 1.92 Å (4 O)", "Bader_charge_e": -1.33, "electron's_potential_energy_over_the_mean_at_O_eV": -0.31}}, "search": "18 relaxations at neighbouring places, 56 NEBs and 56 saddles", "hops": [{"hop": "the vacancy moves", "saddles_on_the_way": 1, "film's_change": {"furthest_move": "O by 1.69 Å", "move_over_0.5_Å": "3 O and 1 Ga", "bonds_broken": "1 Ga–O", "bonds_made": "2 Ga–O and 1 Zn–O"}, "saddle": {"its_unstable_mode_moves_most": "O", "moving_O's_metals": "Ga at 1.80 Å (4 O), Ga at 1.80 Å (4 O)", "atoms_within_3.5_Å_of_the_moving_O_xyz": "O 0.00 0.00 0.00; Ga 0.77 0.23 1.61; Ga -1.24 0.50 -1.21; O 0.01 0.23 -2.70; O -2.33 1.58 0.10; Ga 1.67 0.73 -2.19; O 2.72 -0.10 -0.91; O 0.59 -1.46 2.40; O -0.22 1.54 2.47; O 2.50 0.62 2.00; O 1.24 -2.56 -1.61; O -2.45 -0.54 -2.10; Ga -0.92 -2.42 2.10; Ga 2.68 -1.95 -0.72", "imaginary_wavenumber_cm⁻¹": 91}, "end": {"metals_about_the_emptied_site": "InGa2"}, "end_over_the_start_eV": {"r²SCAN": 0.13, "HSE06": 0.17, "DD-PBE0": 0.16, "HISS": 0.22, "HSE06, relaxed": 0.17}, "barrier_eV": {"r²SCAN": 0.4, "HSE06": 0.43, "DD-PBE0": 0.43, "HISS": 0.46, "HSE06, relaxed": 0.43}, "barrier's_range_across_methods": {"eV": 0.07, "percent_of_their_mean": 15}, "repeats": [{"method": "Exact exchange with RPA correlation in our DFT code, on r²SCAN's orbitals, with a screening cutoff of 200 eV and at the same k-point and structures. The program warns of so coarse a mesh, but in one InGaZnO₄ cell a 2×2×2 one moved a level and two barriers by under 0.01 eV (about 1% of a barrier).", "barrier_eV": 0.4}], "zero-point_change_eV": -0.01, "rates": {"100 °C": {"prefactor_THz": 2.2, "log10_of_the_rate_per_second": {"r²SCAN": 7.0, "HSE06": 6.6, "DD-PBE0": 6.6, "HISS": 6.1, "HSE06, relaxed": 6.5}, "range_in_decades": 0.9}, "250 °C": {"prefactor_THz": 2.2, "log10_of_the_rate_per_second": {"r²SCAN": 8.5, "HSE06": 8.2, "DD-PBE0": 8.2, "HISS": 7.9, "HSE06, relaxed": 8.2}, "range_in_decades": 0.6}, "400 °C": {"prefactor_THz": 2.2, "log10_of_the_rate_per_second": {"r²SCAN": 9.4, "HSE06": 9.2, "DD-PBE0": 9.1, "HISS": 8.9, "HSE06, relaxed": 9.1}, "range_in_decades": 0.5}}}, {"hop": "the vacancy moves", "saddles_on_the_way": 2, "film's_change": {"furthest_move": "O by 2.22 Å", "move_over_0.5_Å": "10 O, 1 Ga, 1 In and 1 Zn", "bonds_broken": "2 In–O, 3 Ga–O and 1 Zn–O", "bonds_made": "2 In–O, 3 Ga–O and 1 Zn–O"}, "saddle": {"its_unstable_mode_moves_most": "O", "moving_O's_metals": "Ga at 1.79 Å (4 O), Ga at 1.79 Å (4 O)", "atoms_within_3.5_Å_of_the_moving_O_xyz": "O 0.00 0.00 0.00; Ga -1.73 0.29 0.36; Ga 1.45 0.77 -0.73; O 2.61 -0.10 0.45; O 1.09 -2.59 -0.37; O -2.56 -0.13 -1.21; O -2.10 -0.77 1.79; O 0.98 2.47 -1.09; O -2.21 2.03 0.92; Ga 0.78 0.34 3.04; In -1.50 -1.21 -2.58; Ga 2.53 -1.95 0.49; O 0.48 -1.41 3.14", "imaginary_wavenumber_cm⁻¹": 150}, "end": {"metals_about_the_emptied_site": "InGa2"}, "end_over_the_start_eV": {"r²SCAN": -0.53, "HSE06": -0.53, "DD-PBE0": -0.58, "HISS": -0.68, "HSE06, relaxed": -0.52}, "barrier_eV": {"r²SCAN": 0.93, "HSE06": 0.96, "DD-PBE0": 0.94, "HISS": 0.9, "HSE06, relaxed": 0.96}, "barrier's_range_across_methods": {"eV": 0.07, "percent_of_their_mean": 7}, "zero-point_change_eV": 0.01, "rates": {"100 °C": {"prefactor_THz": 16.0, "log10_of_the_rate_per_second": {"r²SCAN": 0.7, "HSE06": 0.2, "DD-PBE0": 0.6, "HISS": 1.1, "HSE06, relaxed": 0.2}, "range_in_decades": 0.9}, "250 °C": {"prefactor_THz": 20.0, "log10_of_the_rate_per_second": {"r²SCAN": 4.3, "HSE06": 4.0, "DD-PBE0": 4.3, "HISS": 4.7, "HSE06, relaxed": 4.0}, "range_in_decades": 0.6}, "400 °C": {"prefactor_THz": 22.0, "log10_of_the_rate_per_second": {"r²SCAN": 6.4, "HSE06": 6.1, "DD-PBE0": 6.3, "HISS": 6.6, "HSE06, relaxed": 6.1}, "range_in_decades": 0.5}}}, {"hop": "the vacancy moves", "saddles_on_the_way": 4, "at_the_highest": "a rearrangement on the way", "film's_change": {"furthest_move": "O by 2.65 Å", "move_over_0.5_Å": "8 O, 1 Zn, 1 Ga and 1 In", "bonds_broken": "2 In–O, 3 Ga–O and 1 Zn–O", "bonds_made": "1 In–O, 4 Ga–O and 2 Zn–O"}, "saddle": {"its_unstable_mode_moves_most": "O", "moving_O's_metals": "Ga at 1.75 Å (4 O), In at 2.03 Å (5 O)", "atoms_within_3.5_Å_of_the_moving_O_xyz": "O 0.00 0.00 0.00; Ga 1.30 1.04 0.54; In -1.57 -0.82 -0.98; O 0.86 -2.37 1.37; O -2.85 0.07 0.43; O 0.84 2.80 0.55; O 2.21 0.29 2.00; O 2.63 1.23 -0.84; Ga 2.28 -0.10 -2.09; Ga -2.30 0.58 2.00; O -1.11 -2.83 -0.84; O 1.76 -1.89 -2.05; O -1.63 -0.25 -2.93; In 0.95 -3.30 -0.51; Ga 2.29 -1.58 2.10", "imaginary_wavenumber_cm⁻¹": 160}, "end": {"metals_about_the_emptied_site": "InGaZn"}, "end_over_the_start_eV": {"r²SCAN": 0.11, "HSE06": 0.2, "DD-PBE0": 0.2, "HISS": 0.22, "HSE06, relaxed": 0.2}, "barrier_eV": {"r²SCAN": 1.34, "HSE06": 1.44, "DD-PBE0": 1.42, "HISS": 1.4, "HSE06, relaxed": 1.44}, "barrier's_range_across_methods": {"eV": 0.1, "percent_of_their_mean": 7}, "zero-point_change_eV": -0.01, "rates": {"100 °C": {"prefactor_THz": 53.0, "log10_of_the_rate_per_second": {"r²SCAN": -4.4, "HSE06": -5.7, "DD-PBE0": -5.5, "HISS": -5.2, "HSE06, relaxed": -5.7}, "range_in_decades": 1.3}, "250 °C": {"prefactor_THz": 61.0, "log10_of_the_rate_per_second": {"r²SCAN": 0.9, "HSE06": -0.1, "DD-PBE0": 0.1, "HISS": 0.3, "HSE06, relaxed": -0.1}, "range_in_decades": 1.0}, "400 °C": {"prefactor_THz": 66.0, "log10_of_the_rate_per_second": {"r²SCAN": 3.8, "HSE06": 3.0, "DD-PBE0": 3.2, "HISS": 3.3, "HSE06, relaxed": 3.0}, "range_in_decades": 0.7}}}]}, {"charge": "0", "start": {"vacant_O_site_in_the_perfect_film": {"its_metals_(and_how_many_O_each_has)": "Ga at 1.86 Å (4 O), Ga at 1.88 Å (4 O), Ga at 1.92 Å (4 O)", "Bader_charge_e": -1.33, "electron's_potential_energy_over_the_mean_at_O_eV": -0.31}, "trapped_electrons": {"of_the_highest_filled_level": "Ga with 3 O has 22% (and gains 0.67 e), Ga with 3 O has 20% (and gains 0.56 e)", "closest_of_those_metals": "Ga–Ga at 2.60 Å, against 3.17 in the perfect film"}}, "search": "12 relaxations at neighbouring places, 16 NEBs and 20 saddles", "ionising": "It can give electrons to the conduction band. In r²SCAN the lowest such way found has its top 0.76 eV over the start. That is only an upper bound, and has no rate, since the band lies well over its true edge at this k-point. That way is lower than any hop that was found at this charge, so in r²SCAN it would probably ionise first.", "hops": [{"hop": "the vacancy moves", "saddles_on_the_way": 2, "film's_change": {"furthest_move": "O by 2.00 Å", "move_over_0.5_Å": "2 O, 2 Ga and 1 In", "bonds_broken": "2 Ga–O", "bonds_made": "1 In–O and 1 Ga–O"}, "saddle": {"its_unstable_mode_moves_most": "O", "moving_O's_metals": "Ga at 1.80 Å (3 O), In at 2.04 Å (5 O)", "atoms_within_3.5_Å_of_the_moving_O_xyz": "O 0.00 0.00 0.00; Ga 0.72 1.09 1.23; In -1.53 -0.70 -1.14; Ga -1.84 0.71 1.73; O -2.76 0.29 0.24; O 0.97 -2.40 1.19; O 0.73 2.73 0.41; O 2.37 0.28 1.68; O -1.06 -2.73 -1.04; Ga 2.34 0.04 -2.22; O 2.84 1.41 -1.12; O 1.82 -1.78 -2.21; Ga 2.40 -1.55 1.87; O -1.55 -0.06 -3.07; In 1.00 -3.25 -0.72", "imaginary_wavenumber_cm⁻¹": 194}, "end": {"trapped_electrons": {"of_the_highest_filled_level": "Ga with 3 O has 21% (and gains 0.63 e), Ga with 3 O has 18% (and gains 0.61 e)", "closest_of_those_metals": "Ga–Ga at 2.45 Å, against 3.38 in the perfect film"}, "metals_about_the_emptied_site": "InGa2"}, "end_over_the_start_eV": {"r²SCAN": 0.37, "HSE06": 0.37, "DD-PBE0": 0.34, "HISS": 0.28, "HSE06, relaxed": 0.36}, "barrier_eV": {"r²SCAN": 1.24, "HSE06": 1.3, "DD-PBE0": 1.32, "HISS": 1.35, "HSE06, relaxed": 1.3}, "barrier's_range_across_methods": {"eV": 0.11, "percent_of_their_mean": 8}, "repeats": [{"method": "Exact exchange with RPA correlation in our DFT code, on r²SCAN's orbitals, with a screening cutoff of 200 eV and at the same k-point and structures. The program warns of so coarse a mesh, but in one InGaZnO₄ cell a 2×2×2 one moved a level and two barriers by under 0.01 eV (about 1% of a barrier).", "barrier_eV": 1.36}], "zero-point_change_eV": -0.01, "rates": {"100 °C": {"prefactor_THz": 11.0, "log10_of_the_rate_per_second": {"r²SCAN": -3.7, "HSE06": -4.5, "DD-PBE0": -4.8, "HISS": -5.2, "HSE06, relaxed": -4.5}, "range_in_decades": 1.5}, "250 °C": {"prefactor_THz": 11.0, "log10_of_the_rate_per_second": {"r²SCAN": 1.1, "HSE06": 0.5, "DD-PBE0": 0.3, "HISS": 0.1, "HSE06, relaxed": 0.6}, "range_in_decades": 1.1}, "400 °C": {"prefactor_THz": 12.0, "log10_of_the_rate_per_second": {"r²SCAN": 3.8, "HSE06": 3.3, "DD-PBE0": 3.2, "HISS": 3.0, "HSE06, relaxed": 3.4}, "range_in_decades": 0.8}}}]}], "note_on_the_runs": "A run of rough relaxations has up to four, with the time of all and the steps of the longest.", "run_times": ["rough r²SCAN relaxations of a search, in our DFT code, 9 runs (173 atoms): 386 to 667 s each on 4 vCPUs (AMD EPYC, Intel Xeon).", "rough r²SCAN bands, with their saddles and descents, in our DFT code, 70 runs (173 atoms): 188 to 6,140 s each on 4 vCPUs (AMD EPYC, Intel Xeon).", "rough r²SCAN bands, with their saddles and descents, in our DFT code, 2 runs (173 atoms): 646 to 925 s each on 8 vCPUs (AMD EPYC).", "r²SCAN saddle search and single point, in our DFT code, 5 runs (173 atoms): 295 to 2,101 s each on 8 vCPUs (AMD EPYC, Intel Xeon).", "single points in HSE06, DD-PBE0, HISS, with the search for lower states, in our DFT code, 4 runs (173 atoms): 41 to 51 s each on one H100.", "HSE06 saddle search and single point, in our DFT code, 2 runs (173 atoms): 1,482 to 1,631 s each on 16 vCPUs (Intel Xeon).", "r²SCAN relaxation and single point, in our DFT code, 4 runs (173 atoms): 159 to 491 s each on 8 vCPUs (AMD EPYC, Intel Xeon).", "single points in HSE06, DD-PBE0, HISS, with the search for lower states, in our DFT code, 4 runs (173 atoms): 708 to 1,760 s each on 16 vCPUs (AMD EPYC, Intel Xeon).", "HSE06 relaxation and single point, in our DFT code, 2 runs (173 atoms): 388 to 648 s each on 16 vCPUs (AMD EPYC).", "the whole cell's rough r²SCAN force constants, by finite differences, in our DFT code, 6 runs (173 atoms): 182 to 241 s each on one H100.", "HSE06 relaxation and single point, in our DFT code, 2 runs (173 atoms): 23 to 34 s each on one H100.", "HSE06 saddle search and single point, in our DFT code, 2 runs (173 atoms): 32 s each on one H100.", "single point with r²SCAN, then the RPA, in our DFT code, 4 runs (173 atoms): 96 to 97 s each on one H100."]}